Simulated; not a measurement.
{"formula": "Rb3Sr2BiO6", "space_group": "C2/m", "property": "effective masses", "method": {"name": "r²SCAN without spin–orbit coupling or phonons, as the bare bands' conductivity masses, averaged over each edge's carriers at 300 K", "program": "The DFT code and BoltzTraP2 26.3.1", "known_error": "We have no test on bands as narrow as its holes', whose masses depend strongly on the functional, and whose real carriers often hop as small polarons, while in our tests the electrons' masses of 12 semiconductors were 8% off HSE06's."}, "notes": ["A carrier's mass is the harmonic mean over directions.", "The distance to the next band is the least at one k-point, among the states within 0.1 eV of the edge.", "Spin–orbit coupling on its heavy atoms can change the masses markedly.", "Coordinates of k are in the reciprocal axes of the conventional cell.", "The remaining notes are on the crystal's structure and ground state.", "The gap in r²SCAN is typically 20 to 30% too narrow, by our tests."], "structure": {"cell": {"a": 6.271, "b": 10.845, "c": 6.818, "beta": 107.88}, "sites": [["Rb", "2a", 0, 0, 0], ["Rb", "4g", 0, 0.3309, 0], ["Sr", "4h", 0, 0.1665, 0.5], ["Bi", "2d", 0, 0.5, 0.5], ["O", "4i", 0.2743, 0, 0.6864], ["O", "8j", 0.206, 0.3557, 0.6842]], "relaxed_in": "r²SCAN", "starting_structure": "a guess, made by putting other elements into a known structure and scaling its cell"}, "values": {"electron_mass_mₑ": 0.55, "electron_masses_by_direction_mₑ": {"at 18° from a": 0.51, "along b": 0.56, "at 18° from the normal to the ab plane": 0.58}, "electron_density_of_states_mass_mₑ": 0.52, "effective_density_of_conduction_states_at_300_K_per_cm3": 9.5e+18, "conduction_bottom_at": "Γ", "distance_to_the_next_conduction_band_eV": 3.24, "hole_mass_mₑ": 4.7, "hole_masses_by_direction_mₑ": {"at 7° from a": 3.3, "along b": 5.4, "at 7° from the normal to the ab plane": 6.7}, "hole_density_of_states_mass_mₑ": 11, "effective_density_of_valence_states_at_300_K_per_cm3": 9.1e+20, "valence_top_at": "near k = (0.18, 1, 0.27)", "distance_to_the_next_valence_band_eV": 0.01}, "ground_state": {"method": "r²SCAN", "program": "dft", "energy_above_hull_meV_per_atom": 0, "magnetic_order": "none"}, "run_times": {"this_property": ["r²SCAN single point with band energies, 5 runs (12 atoms, 45 k-points): from 7 s (bands at 77 k-points) to 70 s (bands at 293 k-points) on 16 vCPUs (Intel Xeon), summing to 2.2 min.", "r²SCAN single point with band energies (12 atoms, 45 k-points, bands at 1 k-point): 11 s on 4 vCPUs (Intel Xeon).", "BoltzTraP2, band interpolation and Boltzmann transport (12 atoms, 8 bands, 592 irreducible k-points): 10 s on 4 vCPUs (Intel Xeon).", "Together these used 37 vCPU-minutes."]}}